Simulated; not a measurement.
{"property": "nucleation of a metal on a surface: a small cluster, flat against heaped", "metal": "Ag", "atoms": 6, "substrate": "α-cristobalite SiO₂(101) with 4.9 single silanols per nm²", "series": ["Ag clusters on α-cristobalite SiO₂(101) with 4.9 single silanols per nm², by the number of atoms", "Clusters of 6 atoms on α-cristobalite SiO₂(101) with 4.9 single silanols per nm², by the metal", "Clusters of 6 Ag atoms, by the substrate"], "slab": "The slab was cut from the bulk crystal, with two sheets of tetrahedra. Its lowest layers are held at the bulk's places, and their cut bonds are capped with H. Its top was annealed with the learned potential PET-MAD-S 1.6, and r²SCAN+rVV10 then chose among several forms. Its cell has 112 atoms.", "method": "Plane-wave PAW DFT, with a dipole correction, a 2×2 k-mesh and 0.03 eV of Gaussian smearing, from which the energies are extrapolated to none. r²SCAN+rVV10 (cutoff 570 eV) chose the structures. PBEsol (510 eV) and rev-vdW-DF2 (510 eV) relaxed those again wherever they give a value, with no wider search. All are on r²SCAN+rVV10's lattice. HSE06+D3(BJ) (510 eV) gives single points on r²SCAN+rVV10's structures. In the DFT code each final energy had a search for lower electronic states with collinear spins, which doesn't try every magnetic order. There is no spin–orbit, zero-point or thermal term, and no vibrations were calculated. The free atom is in each method's lowest state, which needn't be the real atom's.", "search": "The learned potentials PET-MAD-S v1.6.0 and PET-OMat-S v1.0.0 (with D3) and a third one relaxed 550 random, grown and altered starts, and any that split or came within 4.3 Å of its periodic image was dropped. r²SCAN+rVV10 at 450 eV on a 1×1 k-mesh shifted off Γ began to relax 19 of their low structures, and went on with 8, of which 4 had the full settings. A potential also chose some of the relaxations' steps, but every structure here ends on DFT's own forces (at most 0.06 eV/Å, or 0.08 in the other relaxed methods).", "definitions": "A cluster is heaped if an atom sits on top of others, or stands over 1.2 Å above one and clearly further from the slab, so an upright one counts. Any other is called flat, and can be tilted, puckered or even three-dimensional. Either may be a saddle. One under which a bond of the slab has parted counts apart, as reacted. Reactions, alloying and defects weren't searched for. But for their difference, the energies are of the lower of flat and heaped, and a positive binding is a gain.", "known_errors": "This method missed our own marks against measurements. In r²SCAN+rVV10, dimers' binding on metals had a median error of 47% (0.09 eV; always guessing the measured median gives 34%), too strong in 6 of 14, with the right sign in 10 of 11 changes over 0.1 eV. Lone atoms' binding, nearly all on metals, had a median error of 26% (0.53 eV; always guessing the measured median gives 15%), too strong in 21 of 26, with the right sign in 48 of 62 changes over 0.1 eV. Whether the flat cluster of six is the lower gave the observed wetting in 50 of 59 pairs, and wrongly said 'wets' in 9 and 'does not wet' in 0, while guessing that metals alone are wetted gets 50. No nitride, silica or passivated face was among these. A search of twice the effort from another seed, on 25 random pairs of this sort, ended over 0.1 eV lower for 8 of 129 structures and as much higher for 1 (by at most 1.2 eV, or 11% of that one's binding against free atoms). It found 6 forms that the first hadn't, and missed 3. With a denser mesh (and a metal one layer thicker) or a wider sheet, the binding per atom of 12 clusters of four against free atoms moved by at most 0.09 eV (2%). Heaped less flat moved by at most 0.11 eV (10% of its mean size), but for one case whose new search missed the lowest heap, by 2.0 eV.", "note": "Its flat form's atoms differ in height by 0.8 Å, so that form isn't a level layer.", "energies_eV": {"heaped less flat, for the whole cluster (positive if flat is lower)": {"r²SCAN+rVV10": -0.02, "rev-vdW-DF2": -0.05, "HSE06+D3(BJ)": -0.05}, "binding per atom, against lone adatoms": {"r²SCAN+rVV10": 1.41, "PBEsol": 1.55, "rev-vdW-DF2": 1.39, "HSE06+D3(BJ)": 1.32}, "binding of the last atom, against a lone adatom": {"r²SCAN+rVV10": 2.18, "PBEsol": 2.39, "rev-vdW-DF2": 2.19}, "energy per atom over the bulk metal": {"r²SCAN+rVV10": 1.35, "PBEsol": 1.31, "rev-vdW-DF2": 1.15}, "binding per atom, against free atoms": {"r²SCAN+rVV10": 1.82, "PBEsol": 1.78, "rev-vdW-DF2": 1.62, "HSE06+D3(BJ)": 1.62}, "binding against two clusters, of 4 and 2 atoms": {"r²SCAN+rVV10": 1.81, "PBEsol": 1.8, "rev-vdW-DF2": 1.56, "HSE06+D3(BJ)": 1.63}, "binding against two clusters, of 3 and 3 atoms": {"r²SCAN+rVV10": 2.74, "PBEsol": 2.79, "rev-vdW-DF2": 2.59}}, "agreement_on_the_sign": {"heaped less flat, for the whole cluster (positive if flat is lower)": "too close to tell, as a value is within 0.05 eV of zero", "binding per atom, against lone adatoms": "all 4 methods agree"}, "changes_of_form": ["In PBEsol the flat cluster became heaped."], "structures_in_r²SCAN+rVV10": {"surface_cell_ang": [[12.86, 0.0], [-2.05, 12.69]], "flat": {"shape": "planar", "raised_atoms": 0, "distances_between_neighbours_ang": [2.64, 2.66, 2.66, 2.69, 2.7, 2.7, 2.71, 2.71, 2.76], "each_atom's_nearest_in_the_slab_ang": ["H 2.31", "H 2.39", "O 2.59", "O 2.62", "O 3.34", "H 2.47, O 2.56, H 2.58"], "heights_over_the_clean_slab's_highest_atom_but_H_ang": [1.86, 1.99, 1.17, 1.8, 1.71, 1.34], "largest_move_of_a_slab_atom_but_H_ang": 0.49, "bader_charge_e": 0.16, "atoms'_Hirshfeld_moments_muB": [0.0, 0.0, 0.0, 0.0, 0.0, 0.0], "moment_of_the_cell_muB": 0.0, "highest_filled_and_lowest_empty_level_on_the_mesh_from_the_vacuum_eV": [-4.92, -2.85], "binding_within_the_cluster_lifted_off_and_frozen_eV": 9.36, "binding_of_that_frozen_cluster_to_the_slab_eV": 1.54, "distance_to_its_periodic_image_ang": 8.1, "atoms_from_its_middle_ang": ["Ag -0.55 1.45 0.22", "Ag 1.53 -0.27 0.35", "Ag -2.98 0.60 -0.47", "Ag -1.06 -1.21 0.15", "Ag 1.08 -2.85 0.07", "Ag 1.98 2.28 -0.31"], "nearest_slab_atoms_ang": ["H -0.12 3.17 -1.25", "H 3.25 0.23 -1.24", "O 3.58 3.89 -1.49", "O -5.35 0.71 -1.49", "O -2.09 -2.74 -1.71", "H 4.40 3.66 -1.04", "O -0.05 3.69 -2.08", "H -1.79 -3.66 -1.64", "H -5.97 -0.01 -1.30", "O 3.90 0.35 -1.96", "O -0.43 -0.95 -2.97", "O -4.10 2.36 -2.96", "O 1.66 -5.70 -1.58", "O -3.02 -1.03 -3.41", "Si -1.71 -1.92 -3.08"]}, "heaped": {"shape": "planar", "raised_atoms": 1, "distances_between_neighbours_ang": [2.64, 2.65, 2.65, 2.65, 2.66, 2.67, 2.73, 2.73, 2.77], "each_atom's_nearest_in_the_slab_ang": ["O 2.40, H 2.74", "H 2.76", "O 2.51", "H 2.64", "H 2.43", "H 2.92, H 3.17"], "heights_over_the_clean_slab's_highest_atom_but_H_ang": [1.2, 1.47, 1.14, 2.29, 2.57, 2.92], "largest_move_of_a_slab_atom_but_H_ang": 0.36, "bader_charge_e": 0.11, "atoms'_Hirshfeld_moments_muB": [0.0, 0.0, 0.0, 0.0, 0.0, 0.0], "moment_of_the_cell_muB": 0.0, "highest_filled_and_lowest_empty_level_on_the_mesh_from_the_vacuum_eV": [-5.05, -2.67], "binding_within_the_cluster_lifted_off_and_frozen_eV": 9.4, "binding_of_that_frozen_cluster_to_the_slab_eV": 1.51, "distance_to_its_periodic_image_ang": 7.6, "atoms_from_its_middle_ang": ["Ag 2.61 -1.34 -0.73", "Ag -0.04 -1.50 -0.47", "Ag -2.67 -1.28 -0.79", "Ag -1.37 0.73 0.36", "Ag 1.38 0.55 0.64", "Ag 0.09 2.85 0.99"], "nearest_slab_atoms_ang": ["O 4.37 -2.04 -2.21", "H 0.42 0.99 -1.55", "O -4.86 -1.82 -1.89", "H 3.38 1.19 -1.46", "H 5.14 -1.48 -2.04", "H 0.57 3.65 -1.78", "O -3.60 -0.01 -3.29", "H -4.99 -2.78 -1.90", "O 0.12 -3.19 -3.23", "O 0.63 1.40 -2.41", "Si -4.81 -1.08 -3.35", "O 0.25 4.56 -1.90", "O 1.30 -0.84 -3.79"]}}, "states_in_HSE06+D3(BJ)": {"flat": {"moment_of_the_cell_muB": 0.0, "highest_filled_and_lowest_empty_level_on_the_mesh_from_the_vacuum_eV": [-5.01, -2.59]}, "heaped": {"moment_of_the_cell_muB": 0.0, "highest_filled_and_lowest_empty_level_on_the_mesh_from_the_vacuum_eV": [-5.13, -2.42]}, "clean slab": {"band_edges_from_the_vacuum_on_a_2x2_mesh_through_Gamma_eV": [-9.17, -1.4]}, "D3's_part_of_heaped_less_flat_which_can_jump_with_coordination_eV": 0.13}, "lone_adatom": {"binding_against_the_free_atom_eV": {"r²SCAN+rVV10": 0.41, "PBEsol": 0.23, "rev-vdW-DF2": 0.22, "HSE06+D3(BJ)": 0.3}, "in_r²SCAN+rVV10": {"each_atom's_nearest_in_the_slab_ang": ["H 2.38, O 2.51, O 2.82"], "heights_over_the_clean_slab's_highest_atom_but_H_ang": [0.95], "largest_move_of_a_slab_atom_but_H_ang": 0.29, "bader_charge_e": 0.07, "atoms'_Hirshfeld_moments_muB": [0.7], "moment_of_the_cell_muB": 1.0, "highest_filled_and_lowest_empty_level_on_the_mesh_from_the_vacuum_eV": [-4.23, -2.97]}}, "free_atom's_unpaired_electrons": {"r²SCAN+rVV10": 1.0, "PBEsol": 1.0, "rev-vdW-DF2": 1.0, "HSE06+D3(BJ)": 1.0}, "bulk_metal_cohesive_energy_eV": {"r²SCAN+rVV10": 3.17, "PBEsol": 3.09, "rev-vdW-DF2": 2.77}, "clean_slab_in_r²SCAN+rVV10": {"band_edges_from_the_vacuum_on_a_2x2_mesh_through_Gamma_eV": [-8.31, -1.59]}, "other_runs": "Those of the lone adatom, the clean slab and the other references are in this pair's record of two atoms, and each smaller cluster's in its own.", "run_times": ["relaxations with a learned potential, and not DFT, 5 runs (118 atoms): 1 to 47 s each on one shared H100.", "search for a cluster's structures on the learned potential PET-MAD-S v1.6.0 (118 atoms): 941 s on 8 vCPUs (Intel Xeon).", "search for a cluster's structures on the learned potential PET-OMat-S v1.0.0 (118 atoms): 1,117 s on 8 vCPUs (Intel Xeon).", "r²SCAN+rVV10 points of a first look at a cluster, in the DFT code, 8 runs (118 atoms): 96 to 257 s each on 8 vCPUs (AMD EPYC, Intel Xeon).", "r²SCAN+rVV10 points of a first look at a cluster (first steps chosen on PET-MAD-S v1.6.0, corrected to them), in the DFT code, 3 runs (118 atoms): 118 to 221 s each on 8 vCPUs (AMD EPYC).", "r²SCAN+rVV10 points of a first look at a cluster (first steps chosen on PET-OMat-S v1.0.0, corrected to them), in the DFT code, 8 runs (118 atoms): 108 to 390 s each on 8 vCPUs (AMD EPYC, AMD EPYC 9755, Intel Xeon).", "r²SCAN+rVV10 points that relax a cluster (first steps chosen on PET-OMat-S v1.0.0, corrected to them), in the DFT code, 3 runs (118 atoms): 139 to 230 s each on 8 vCPUs (AMD EPYC, Intel Xeon).", "r²SCAN+rVV10 points that relax a cluster, in the DFT code, 4 runs (118 atoms): 69 to 145 s each on 8 vCPUs (AMD EPYC, AMD EPYC 9755, Intel Xeon).", "r²SCAN+rVV10 points that relax a cluster (first steps chosen on PET-MAD-S v1.6.0, corrected to them), in the DFT code (118 atoms): 162 s on 8 vCPUs (AMD EPYC).", "r²SCAN+rVV10 points that relax a cluster, with the search for lower states (first steps chosen on PET-OMat-S v1.0.0, corrected to them), in the DFT code, 2 runs (118 atoms): 375 to 398 s each on 16 vCPUs (AMD EPYC, Intel Xeon).", "r²SCAN+rVV10 points that relax a cluster, with the search for lower states (first steps chosen on PET-MAD-S v1.6.0, corrected to them), in the DFT code (118 atoms): 230 s on 16 vCPUs (AMD EPYC).", "r²SCAN+rVV10 points that relax a cluster, with the search for lower states, in the DFT code (118 atoms): 231 s on 16 vCPUs (AMD EPYC).", "PBEsol points that relax a cluster, with the search for lower states (first steps chosen on PET-OMat-S v1.0.0, corrected to them), in the DFT code (118 atoms): 251 s on 16 vCPUs (Intel Xeon).", "rev-vdW-DF2 points that relax a cluster, with the search for lower states (first steps chosen on PET-OMat-S v1.0.0, corrected to them), in the DFT code (118 atoms): 146 s on 16 vCPUs (AMD EPYC).", "HSE06+D3(BJ) single point of a cluster on its slab, with the search for lower states, in the DFT code, 2 runs (118 atoms): 2,340 to 2,661 s each on 32 vCPUs (AMD EPYC 9755, Intel Xeon).", "r²SCAN+rVV10 single points of a cluster lifted off its slab, with the search for lower states, in the DFT code, 2 runs (6 atoms): 66 to 154 s each on 8 vCPUs (AMD EPYC, Intel Xeon).", "PBEsol points that relax a cluster, with the search for lower states (first steps chosen on PET-MAD-S v1.6.0, corrected to them), in the DFT code (118 atoms): 301 s on 16 vCPUs (AMD EPYC 9755).", "rev-vdW-DF2 points that relax a cluster, with the search for lower states (first steps chosen on PET-MAD-S v1.6.0, corrected to them), in the DFT code (118 atoms): 348 s on 16 vCPUs (AMD EPYC)."]}